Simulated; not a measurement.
{"formula": "Cs2LiAg3F12", "space_group": "R-3", "property": "magnetic ground state among collinear orders", "method": {"name": "r²SCAN", "program": "dft", "known_error": "On insulators without a U in our tests, it told rightly whether a magnet has a net moment or is an antiferromagnet in 124 of 135, missed measured ordered moments by 0.4 μB on average, and gave an order to 9 of 22 that really have none. Its competing phases and elements may have used any of our builds. Put on one zero, their energies agreed within 0.13 meV per atom in nine of ten, but about one magnetic run in fifty ended in another state."}, "notes": ["In our tests on oxides and fluorides of Cu or Ag that is beyond divalent, the gap in r²SCAN was typically 45 to 65% narrower than HSE06's, which may itself be too wide."], "structure": {"cell": {"a": 7.825, "c": 16.87}, "sites": [["Cs", "6c", 0, 0, 0.3684], ["Li", "3a", 0, 0, 0], ["Ag", "9d", 0.5, 0, 0.5], ["F", "18f", 0.0278, 0.2267, 0.9318], ["F", "18f", 0.0671, 0.5872, 0.8888]], "relaxed_in": "r²SCAN", "starting_structure": "a guess, made by putting other elements into another crystal's structure, and relaxing or resizing it with learned potentials"}, "values": {"magnetic_order": "none", "kind_of_order_is_decided_in_this_method": true, "net_moment_μB_per_formula_unit": 0.0}, "ground_state": {"method": "r²SCAN", "program": "dft", "energy_above_hull_meV_per_atom": 0}, "notes_on_the_results": {"notes": ["No moments survive from a start with parallel spins."]}}